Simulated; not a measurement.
{"material": "P6₃/m LaBr₃(11-20) on I4/mmm Ca₄As₂O(001)", "family": "junctions of semiconductors and insulators", "design": {"substrate": "Ca4As2O", "film": "LaBr3", "fit": 1}, "method": "One abrupt interface between two stoichiometric slabs in vacuum, at 0 K, with the film strained to the substrate. Indices are on the axes of each space group's standard setting. Each crystal was relaxed beforehand in r²SCAN+rVV10 in VASP. The learned potential PET-MAD ranked its faces and endings, and with D3 chose the arrangement, and but for magnetic metals and some other magnets set the film's thinning and inner displacements and each slab's far face, which DFT holds as they are. r²SCAN+rVV10 in our DFT code (PAW, 480 eV, dipole correction) relaxed up to 6 Å on each side of the interface, and the same atoms of each slab alone, for up to three pairs of endings. The values are those of the pair with the highest work of separation less the cost of its two cuts, which is the potential's less what the bare slabs gain in DFT. Band edges are those of the unstrained bulk crystals in HSE06, plus any spin–orbit shift from r²SCAN in VASP, lined up by the atoms' potentials in each slab's middle, and followed to the interface along any field there.", "check_against_measurements": {"summary": "The valence offsets were compared with published measurements on 103 pairs, whatever face was measured, and the conduction offsets on 40, many of them derived from measured gaps. They were 0.91 and 0.93 eV off (root mean square). Half of the valence offsets were within 0.38 eV, but 19 missed by over 1 eV, and the worst by 3.9 eV. Sorted afterwards, those with a face that is said to be made neutral by a partly filled plane, or with a warning of a field, did no better than predicting no change, and those with a gap of over 6 eV were about 1.2 eV off. The work and the dipole are unchecked. About a fifth of the library was added after this comparison: most of its magnets, ordered alloys and semimetals, every crystal of over 24 atoms, and those with Pr, Nd or a noble gas.", "properties": {"valence offset": {"bar": "missed, with a mean error in a change of 0.92 eV, against a bar of 0.35 and 1.76 for predicting no change", "least_change_taken_as_resolved": "0.95 eV"}, "conduction offset": {"bar": "missed, with a mean error in a change of 0.70 eV, against a bar of 0.35 and 1.42 for predicting no change", "least_change_taken_as_resolved": "0.95 eV"}}}, "known_limit": "Our DFT code often warns that a k-mesh, which is shifted off Γ, lacks the crystal's symmetry. For 107 bulk crystals with that warning, the HSE06 gaps were within 0.1 eV of VASP's. Its effect on the slabs is untested.", "warnings": ["Nothing tests how far the two crystals would react in time, or whether this interface could be grown. Other faces, endings or oxygen contents can give very different values."], "caution": "Some of these results are doubtful; see the notes after them.", "substrate": {"formula": "Ca4As2O", "space_group": "I4/mmm", "lattice_lengths_A": [4.53, 4.53, 15.358], "face": "(001)", "cells_in_the_ending": 1, "outer_planes_before_relaxing": "Ca, As at 0.5 Å, Ca₂O at 2.6 Å", "on_the_relaxed_bare_face": "each element's outermost atom lies at a depth of 0.0 Å for Ca, 0.4 Å for As and 2.5 Å for O", "hse06_gap_eV": 1.86, "r2scan_rvv10_gap_without_spin_orbit_coupling_eV": 1.55, "spin_orbit_coupling_included": true, "bare_ionisation_energy_eV": 3.91, "bare_electron_affinity_eV": 2.05}, "film": {"formula": "LaBr3", "space_group": "P6_3/m", "lattice_lengths_A": [7.973, 7.973, 4.515], "face": "(11-20)", "cells_in_the_ending": 1, "outer_planes_before_relaxing": "Br, Br at 0.8 Å, Br at 1.3 Å, La₂ at 2.1 Å (the cut goes through a plane of Br₂, and leaves it partly filled, with Br)", "on_the_relaxed_bare_face": "each element's outermost atom lies at a depth of 0.0 Å for Br and 2.0 Å for La", "note": "The lattice lengths are the unstrained crystal's, and the bare levels the strained film's.", "hse06_gap_eV": 4.4, "r2scan_rvv10_gap_without_spin_orbit_coupling_eV": 3.61, "spin_orbit_coupling_included": true, "bare_ionisation_energy_eV": 7.66, "bare_electron_affinity_eV": 3.26}, "fit": "1 cell of LaBr₃(11-20) on 3 of Ca₄As₂O(001), with [0001] along [010], in 61.6 Å² and 103 atoms; the film is strained by +0.3% and −1.6% in the plane and +0.7% along its normal", "values": {"valence_offset_eV": -3.37, "conduction_offset_eV": -0.83, "work_of_separation_J_per_m2": 0.25, "shortest_distance_across_A": 3.11, "interface_dipole_eV": 0.38, "alignment": "staggered (type II), with the lower conduction edge in LaBr₃ and the higher valence edge in Ca₄As₂O"}, "standard_errors": {}, "definitions": {"valence_offset_eV": "The film's valence edge less the substrate's.", "conduction_offset_eV": "The film's conduction edge less the substrate's.", "work_of_separation_J_per_m2": "The energy to part the interface into two relaxed slabs, with the film still strained.", "shortest_distance_across_A": "The shortest distance between an atom of the substrate and one of the film.", "interface_dipole_eV": "How far joining raises the film's levels against the substrate's, from where a common vacuum level puts them."}, "search": ["the learned potential PET-MAD, with D3's dispersion, relaxed 32 placings, and has a work of separation of 0.48 J/m² for this one", "Ca₄As₂O ends, before relaxing and in one cell of its face, in Ca, As at 0.5 Å, Ca₂O at 2.6 Å", "LaBr₃ ends, before relaxing and in one cell of its face, in Br, Br at 0.8 Å, Br at 1.3 Å, La₂ at 2.1 Å (the cut goes through a plane of Br₂, and leaves it partly filled, with Br)"], "other_endings": [], "bonding": "shortest distance across 3.11 Å (Br–Ca, the film's atom first); contacts within 1.17 times their covalent radii and 0.7 Å of both atoms' shortest: Br–Ca 4.9 per nm² at 3.11–3.17 Å", "structure": {"cell_A": [[4.53, 0.0, 0.0], [0.0, 13.591, 0.0], [0.0, 0.0, 56.0]], "symbols": "Ca As Ca Ca O As Ca Ca As Ca Ca O As Ca Ca As Ca Ca O As Ca Ca As Ca Ca O As Ca Ca As Ca Ca O As Ca Ca As Ca Ca O As Ca Ca As Ca Ca O As Ca Ca As Ca Ca O As Ca Ca As Ca Ca O As Ca Br Br Br La La Br Br Br Br Br Br La La Br Br Br Br Br Br La La Br Br Br Br Br Br La La Br Br Br Br Br Br La La Br Br Br", "substrate_atoms": 63, "positions_from_the_learned_potential_A": [[0.0, 0.0, 6.65], [2.26, 2.26, 7.06], [2.26, 0.0, 9.17], [4.53, 2.27, 9.17], [4.53, 13.59, 9.12], [2.27, 2.27, 11.27], [0.0, 0.0, 11.8], [2.27, 2.27, 14.21], [0.0, 0.0, 14.74], [0.0, 2.27, 16.85], [2.27, 0.0, 16.85], [2.27, 2.27, 16.85], [4.53, 4.53, 18.95], [2.27, 2.27, 19.48], [0.0, 0.0, 21.89], [2.27, 2.27, 22.42], [2.27, 0.02, 24.53], [4.5, 2.26, 24.6], [0.01, 0.0, 24.45], [2.12, 2.25, 26.75], [4.44, 4.54, 27.21], [0.0, 4.53, 6.65], [2.26, 6.79, 7.06], [2.26, 4.53, 9.17], [4.53, 6.8, 9.17], [4.53, 4.53, 9.12], [2.27, 6.8, 11.27], [0.0, 4.53, 11.8], [2.27, 6.8, 14.21], [0.0, 4.53, 14.74], [0.0, 6.8, 16.85], [2.27, 4.53, 16.85], [2.27, 6.8, 16.85], [4.53, 9.06, 18.95], [2.27, 6.8, 19.48], [0.0, 4.53, 21.89], [2.27, 6.8, 22.42], [2.23, 4.52, 24.59], [4.53, 6.79, 24.56], [4.49, 4.52, 24.6], [2.26, 6.82, 26.66], [0.06, 9.08, 27.08], [0.0, 9.06, 6.65], [2.26, 11.32, 7.06], [2.26, 9.06, 9.17], [4.53, 11.33, 9.17], [4.53, 9.06, 9.12], [2.27, 11.33, 11.27], [0.0, 9.06, 11.8], [2.27, 11.33, 14.21], [0.0, 9.06, 14.74], [0.0, 11.33, 16.85], [2.27, 9.06, 16.85], [2.27, 11.33, 16.85], [4.53, 13.59, 18.95], [2.27, 11.33, 19.48], [0.0, 9.06, 21.89], [2.27, 11.33, 22.42], [2.29, 9.05, 24.52], [0.04, 11.33, 24.46], [0.03, 9.05, 24.52], [2.38, 11.34, 26.48], [0.05, 13.43, 27.18], [3.37, 2.13, 49.35], [1.1, 12.77, 48.65], [1.1, 9.33, 48.36], [3.36, 11.03, 47.28], [1.09, 2.0, 47.34], [3.36, 4.0, 46.48], [3.36, 0.32, 46.08], [3.37, 8.56, 45.46], [1.1, 11.32, 45.19], [1.1, 5.96, 44.57], [1.1, 2.35, 44.2], [3.36, 4.26, 43.33], [1.1, 8.82, 43.34], [3.36, 10.73, 42.48], [3.36, 7.13, 42.07], [3.36, 1.77, 41.44], [1.1, 4.51, 41.22], [1.1, 12.74, 40.58], [1.1, 9.15, 40.18], [3.36, 11.06, 39.32], [1.1, 2.02, 39.33], [3.36, 3.93, 38.47], [3.36, 0.34, 38.05], [3.36, 8.57, 37.43], [1.1, 11.3, 37.2], [1.1, 5.95, 36.57], [1.1, 2.36, 36.17], [3.36, 4.26, 35.31], [1.1, 8.82, 35.31], [3.34, 10.81, 34.48], [3.36, 7.15, 34.05], [3.41, 1.89, 33.22], [1.14, 4.58, 33.1], [1.04, 12.91, 32.54], [1.03, 9.12, 32.19], [3.22, 11.14, 31.52], [1.18, 2.22, 31.19], [3.55, 4.02, 30.1], [3.36, 0.35, 29.93], [0.77, 10.96, 29.43]], "relaxed_positions_A": [[0.0, 0.0, 6.65], [2.26, 2.26, 7.06], [2.26, 0.0, 9.17], [4.53, 2.27, 9.17], [4.53, 13.59, 9.12], [2.27, 2.27, 11.27], [0.0, 0.0, 11.8], [2.27, 2.27, 14.21], [0.0, 0.0, 14.74], [0.0, 2.27, 16.85], [2.27, 0.0, 16.85], [2.27, 2.27, 16.85], [4.53, 4.53, 18.95], [2.27, 2.27, 19.48], [0.0, 0.0, 21.89], [2.27, 2.27, 22.42], [2.26, 0.0, 24.52], [4.5, 2.27, 24.58], [-0.0, 0.01, 24.56], [2.14, 2.25, 26.74], [4.45, 4.56, 27.16], [0.0, 4.53, 6.65], [2.26, 6.79, 7.06], [2.26, 4.53, 9.17], [4.53, 6.8, 9.17], [4.53, 4.53, 9.12], [2.27, 6.8, 11.27], [0.0, 4.53, 11.8], [2.27, 6.8, 14.21], [0.0, 4.53, 14.74], [0.0, 6.8, 16.85], [2.27, 4.53, 16.85], [2.27, 6.8, 16.85], [4.53, 9.06, 18.95], [2.27, 6.8, 19.48], [0.0, 4.53, 21.89], [2.27, 6.8, 22.42], [2.23, 4.54, 24.59], [4.52, 6.79, 24.55], [4.49, 4.53, 24.63], [2.26, 6.83, 26.68], [0.04, 9.07, 27.04], [0.0, 9.06, 6.65], [2.26, 11.32, 7.06], [2.26, 9.06, 9.17], [4.53, 11.33, 9.17], [4.53, 9.06, 9.12], [2.27, 11.33, 11.27], [0.0, 9.06, 11.8], [2.27, 11.33, 14.21], [0.0, 9.06, 14.74], [0.0, 11.33, 16.85], [2.27, 9.06, 16.85], [2.27, 11.33, 16.85], [4.53, 13.59, 18.95], [2.27, 11.33, 19.48], [0.0, 9.06, 21.89], [2.27, 11.33, 22.42], [2.28, 9.05, 24.51], [0.02, 11.32, 24.48], [0.02, 9.05, 24.55], [2.36, 11.33, 26.5], [0.0, 13.5, 27.06], [3.39, 2.12, 49.33], [1.12, 12.76, 48.62], [1.13, 9.32, 48.34], [3.39, 11.02, 47.26], [1.12, 1.99, 47.32], [3.39, 3.99, 46.46], [3.39, 0.31, 46.06], [3.39, 8.54, 45.44], [1.12, 11.31, 45.17], [1.12, 5.95, 44.54], [1.12, 2.34, 44.17], [3.39, 4.25, 43.31], [1.12, 8.8, 43.32], [3.38, 10.72, 42.46], [3.39, 7.12, 42.04], [3.39, 1.76, 41.42], [1.12, 4.49, 41.19], [1.12, 12.73, 40.56], [1.12, 9.14, 40.16], [3.39, 11.05, 39.3], [1.12, 2.01, 39.3], [3.38, 3.92, 38.45], [3.39, 0.33, 38.03], [3.39, 8.56, 37.41], [1.12, 11.29, 37.18], [1.12, 5.94, 36.55], [1.12, 2.35, 36.15], [3.39, 4.25, 35.29], [1.12, 8.8, 35.29], [3.37, 10.8, 34.51], [3.38, 7.13, 34.06], [3.43, 1.89, 33.25], [1.16, 4.58, 33.12], [1.08, 12.9, 32.59], [1.07, 9.08, 32.22], [3.24, 11.15, 31.49], [1.24, 2.2, 31.12], [3.6, 4.02, 30.14], [3.43, 0.34, 29.94], [0.82, 10.95, 29.47]], "largest_force_eV_per_A": 0.036}, "notes_on_the_results": {"warnings": ["LaBr₃'s bare levels, and so the dipole, are those of its partly filled plane, and may be far from a real surface's. So may the line-up, where the crystals hardly bond."]}, "run_times": ["structure search with the learned potential PET-MAD and D3 (103 atoms): 109 s on 16 vCPUs (AMD EPYC).", "r²SCAN+rVV10 potentials and edges of a bulk crystal in our DFT code, 2 runs (7 to 8 atoms): 5 to 8 s each on 16 vCPUs (AMD EPYC).", "HSE06 band edges of a bulk crystal in our DFT code, 2 runs (7 to 8 atoms): 9 to 10 s each on 16 vCPUs (AMD EPYC).", "r²SCAN+rVV10 relaxation of a slab in our DFT code, 3 runs (40 to 103 atoms): 41 to 451 s each on 16 vCPUs (AMD EPYC, Intel Xeon).", "r²SCAN+rVV10 single point of a slab in our DFT code, 3 runs (40 to 103 atoms): 39 to 252 s each on 16 vCPUs (AMD EPYC, Intel Xeon)."]}